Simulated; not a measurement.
{"formula": "TaNb3Zn8", "space_group": "P3m1", "property": "Bader charges", "method": {"name": "r²SCAN, with Bader's analysis of the density", "program": "our DFT code", "known_error": "In our tests on over 100 crystals, our DFT code's and VASP's mean charges of an element differed by 0.01 e in the median, and by about 0.3 e at most, in perchlorates, where our DFT code's match a calculation with all the electrons."}, "notes": ["A Bader charge is not an oxidation state: in a salt it's usually smaller, and in an alloy it also counts how the atoms share the space.", "Our own script averages the atoms' charges, and gives any maximum of the density on a bond between two like atoms of a non-metal or metalloid to those atoms.", "Electrons between the atoms, as in an electride, count as an atom's unless the density has a maximum there.", "The values leave out spin–orbit coupling."], "structure": {"cell": {"a": 5.026, "c": 8.058}, "sites": [["Ta", "1a", 0, 0, 0], ["Nb", "1a", 0, 0, 0.3626], ["Nb", "1b", "1/3", "2/3", 0.4999], ["Nb", "1b", "1/3", "2/3", 0.8628], ["Zn", "1c", "2/3", "1/3", 0.4311], ["Zn", "1c", "2/3", "1/3", 0.9313], ["Zn", "3d", 0.4942, 0.5058, 0.1809], ["Zn", "3d", 0.8392, 0.1608, 0.6815]], "relaxed_in": "r²SCAN", "starting_structure": "a guess, made by putting other elements into another crystal's structure, and relaxing or resizing it with learned potentials"}, "values": {"mean_charges_e": {"Ta": 0.61, "Nb": 0.68, "Zn": -0.33}, "mean_basin_volumes_Å3": {"Ta": 17.5, "Nb": 16.5, "Zn": 13.7}}, "ground_state": {"method": "r²SCAN", "program": "our DFT code", "energy_above_hull_meV_per_atom": 3, "magnetic_order": "none"}, "run_times": {"this_property": ["Our DFT code, r²SCAN single point with Bader charges (12 atoms, 600 k-points): 47 s on 4 vCPUs (AMD EPYC)."]}}